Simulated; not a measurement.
{"material": "Pnma NdRhO₃(100) on R-3m RbYS₂(10-11)", "family": "junctions of semiconductors and insulators", "design": {"substrate": "RbYS2", "film": "NdRhO3", "fit": 1}, "method": "One abrupt interface between two stoichiometric slabs in vacuum, at 0 K, with the film strained to the substrate. Indices are on the axes of each space group's standard setting. Each crystal was relaxed beforehand in r²SCAN+rVV10 in VASP. The learned potential PET-MAD ranked its faces and endings, and with D3 chose the arrangement, and but for magnetic metals and some other magnets set the film's thinning and inner displacements and each slab's far face, which DFT holds as they are. r²SCAN+rVV10 in our DFT code (PAW, 480 eV, dipole correction) relaxed up to 6 Å on each side of the interface, and the same atoms of each slab alone, for up to three pairs of endings. The values are those of the pair with the highest work of separation less the cost of its two cuts, which is the potential's less what the bare slabs gain in DFT. Band edges are those of the unstrained bulk crystals in HSE06, plus any spin–orbit shift from r²SCAN in VASP, lined up by the atoms' potentials in each slab's middle, and followed to the interface along any field there.", "check_against_measurements": {"summary": "The valence offsets were compared with published measurements on 103 pairs, whatever face was measured, and the conduction offsets on 40, many of them derived from measured gaps. They were 0.91 and 0.93 eV off (root mean square). Half of the valence offsets were within 0.38 eV, but 19 missed by over 1 eV, and the worst by 3.9 eV. Sorted afterwards, those with a face that is said to be made neutral by a partly filled plane, or with a warning of a field, did no better than predicting no change, and those with a gap of over 6 eV were about 1.2 eV off. The work and the dipole are unchecked. About a fifth of the library was added after this comparison: most of its magnets, ordered alloys and semimetals, every crystal of over 24 atoms, and those with Pr, Nd or a noble gas.", "properties": {"valence offset": {"bar": "missed, with a mean error in a change of 0.92 eV, against a bar of 0.35 and 1.76 for predicting no change", "least_change_taken_as_resolved": "0.95 eV"}, "conduction offset": {"bar": "missed, with a mean error in a change of 0.70 eV, against a bar of 0.35 and 1.42 for predicting no change", "least_change_taken_as_resolved": "0.95 eV"}}}, "known_limit": "Our DFT code often warns that a k-mesh, which is shifted off Γ, lacks the crystal's symmetry. For 107 bulk crystals with that warning, the HSE06 gaps were within 0.1 eV of VASP's. Its effect on the slabs is untested.", "warnings": ["The 4f electrons of Nd are held in the core, as for a trivalent atom, by pslibrary's PAW files with an added f projector that was set by agreement with VASP.", "In real NdRhO₃, 4f levels can lie inside this gap, which may then be narrower, and neither code has them.", "Nothing tests how far the two crystals would react in time, or whether this interface could be grown. Other faces, endings or oxygen contents can give very different values."], "caution": "Some of these results are doubtful; see the notes after them.", "substrate": {"formula": "RbYS2", "space_group": "R-3m", "lattice_lengths_A": [4.047, 4.047, 22.85], "face": "(10-11)", "cells_in_the_ending": 2, "outer_planes_before_relaxing": "Rb, S₂ at 0.8 Å, Y₂ at 1.7 Å, S₂ at 2.7 Å", "on_the_relaxed_bare_face": "each element's outermost atom lies at a depth of 0.0 Å for Rb, 1.0 Å for S and 2.1 Å for Y", "hse06_gap_eV": 3.22, "r2scan_rvv10_gap_without_spin_orbit_coupling_eV": 2.65, "spin_orbit_coupling_included": true, "bare_ionisation_energy_eV": 4.82, "bare_electron_affinity_eV": 1.59}, "film": {"formula": "NdRhO3", "space_group": "Pnma", "lattice_lengths_A": [5.823, 7.769, 5.342], "face": "(100)", "cells_in_the_ending": 1, "outer_planes_before_relaxing": "O₂, NdO at 0.8 Å, Rh₂O at 1.2 Å, Nd at 1.6 Å", "on_the_relaxed_bare_face": "each element's outermost atom lies at a depth of 0.0 Å for O, 0.6 Å for Nd and 1.1 Å for Rh", "note": "The lattice lengths are the unstrained crystal's, and the bare levels the strained film's.", "hse06_gap_eV": 2.26, "r2scan_rvv10_gap_without_spin_orbit_coupling_eV": 0.92, "spin_orbit_coupling_included": true, "bare_ionisation_energy_eV": 5.66, "bare_electron_affinity_eV": 3.4}, "fit": "3 cells of NdRhO₃(100) on 4 of RbYS₂(10-11), with [01-1] along [2-31-1], in 124.8 Å² and 336 atoms; the film is strained by +4.1% and −3.7% in the plane and −0.3% along its normal", "values": {"valence_offset_eV": 0.47, "conduction_offset_eV": -0.49, "work_of_separation_J_per_m2": 1.25, "shortest_distance_across_A": 2.04, "interface_dipole_eV": 1.32, "alignment": "straddling (type I), with the lower conduction edge in NdRhO₃ and the higher valence edge in NdRhO₃"}, "standard_errors": {"work_of_separation_J_per_m2": 0.07, "valence_offset_eV": 0.29, "conduction_offset_eV": 0.29, "interface_dipole_eV": 0.12, "shortest_distance_across_A": 0.07}, "definitions": {"valence_offset_eV": "The film's valence edge less the substrate's.", "conduction_offset_eV": "The film's conduction edge less the substrate's.", "work_of_separation_J_per_m2": "The energy to part the interface into two relaxed slabs, with the film still strained.", "shortest_distance_across_A": "The shortest distance between an atom of the substrate and one of the film.", "interface_dipole_eV": "How far joining raises the film's levels against the substrate's, from where a common vacuum level puts them.", "standard_errors": "Rough allowances for tied endings, a field in a slab, charge in r²SCAN's bands or a semimetal's gap on the k-mesh. They aren't statistical, and leave out the method's own error."}, "search": ["the learned potential PET-MAD, with D3's dispersion, relaxed 32 placings of 2 pairs of endings, and has a work of separation of 1.29 J/m² for this one", "RbYS₂(10-11) is made neutral by a partly filled outer plane, and ends, before relaxing and in 2 cells of its face, in Rb, S₂ at 0.8 Å, Y₂ at 1.7 Å, S₂ at 2.7 Å", "NdRhO₃ ends, before relaxing and in one cell of its face, in O₂, NdO at 0.8 Å, Rh₂O at 1.2 Å, Nd at 1.6 Å", "the potential has no spin, and was given La in place of Nd"], "other_endings": ["in the same DFT with NdRhO₃ ending in O, O at 0.6 Å, NdO at 1.4 Å, Rh₂O at 1.8 Å (the cut goes through a plane of O₂, and leaves it partly filled, with O), which ranks 0.03 J/m² behind: valence offset −0.10 eV, conduction offset −1.06 eV, dipole +1.56 eV and work of separation 1.39 J/m², with a bare ionisation energy of 6.47 eV for NdRhO₃ and O–Y nearest across (its joined cell's furthest atom, of O, moved 2.54 Å; less sure, for a rearranged joined cell and a rearranged bare slab)", "another pair of endings ties with the first, in this ranking or in the potential's alone, so its values could have come first"], "bonding": "shortest distance across 2.04 Å (O–Y, the film's atom first); contacts within 1.17 times their covalent radii and 0.7 Å of both atoms' shortest: O–Y 3.2 per nm² at 2.04–2.28 Å, Rh–S 3.2 per nm² at 2.33–2.51 Å, O–Rb 3.2 per nm² at 2.53–2.85 Å, Nd–S 2.4 per nm² at 2.68–3.37 Å, Nd–Rb 0.8 per nm² at 3.29 Å", "structure": {"cell_A": [[-6.071, -7.706, 0.0], [10.119, -7.706, 0.0], [0.0, 0.0, 57.6]], "symbols": "Rb S S Y Y S S Rb Rb S S Y Y S S Rb Rb S S Y Y S S Rb Rb S S Y Y S S Rb Rb S S Y Y S S Rb Rb S S Y Y S S Rb Rb S S Y Y S S Rb Rb S S Y Y S S Rb Rb S S Y Y S S Rb Rb S S Y Y S S Rb Rb S S Y Y S S Rb Rb S S Y Y S S Rb O O Nd O Rh Rh O Nd O O O O Nd O Rh Rh O Nd O O O O Nd O Rh Rh O Nd O O O O Nd O Rh Rh O Nd O O O O Nd O Rh Rh O Nd O O O O Nd O Rh Rh O Nd O O O O Nd O Rh Rh O Nd O O O O Nd O Rh Rh O Nd O O O O Nd O Rh Rh O Nd O O O O Nd O Rh Rh O Nd O O O O Nd O Rh Rh O Nd O O O O Nd O Rh Rh O Nd O O O O Nd O Rh Rh O Nd O O O O Nd O Rh Rh O Nd O O O O Nd O Rh Rh O Nd O O O O Nd O Rh Rh O Nd O O O O Nd O Rh Rh O Nd O O O O Nd O Rh Rh O Nd O O O O Nd O Rh Rh O Nd O O O O Nd O Rh Rh O Nd O O O O Nd O Rh Rh O Nd O O O O Nd O Rh Rh O Nd O O O O Nd O Rh Rh O Nd O O O O Nd O Rh Rh O Nd O O", "substrate_atoms": 96, "positions_from_the_learned_potential_A": [[6.05, -10.57, 6.68], [8.06, -8.34, 7.72], [4.08, -8.29, 7.68], [4.03, -14.72, 8.78], [-2.01, -6.95, 8.83], [-4.06, -5.17, 9.5], [0.02, -5.24, 9.56], [-1.97, -2.74, 10.24], [3.99, -10.43, 10.22], [0.01, -0.22, 11.26], [6.06, -7.93, 11.27], [-4.05, -6.21, 12.11], [0.0, -6.24, 12.12], [-2.02, -4.61, 13.04], [4.05, -12.31, 13.04], [-0.0, -2.13, 13.85], [6.07, -9.83, 13.85], [-4.05, -7.35, 14.65], [-0.0, -7.35, 14.65], [-2.02, -5.71, 15.58], [4.05, -13.42, 15.58], [-0.0, -4.08, 16.51], [6.07, -11.78, 16.51], [4.05, -9.3, 17.31], [8.1, -9.3, 17.31], [-2.02, -6.82, 18.11], [4.05, -14.52, 18.11], [-0.0, -5.18, 19.04], [-4.05, -5.18, 19.04], [4.05, -11.25, 19.97], [-2.02, -3.55, 19.97], [6.07, -8.77, 20.77], [-0.0, -1.06, 20.77], [-0.0, -6.29, 21.58], [-4.05, -6.29, 21.58], [4.09, -12.35, 22.59], [-2.06, -4.6, 22.5], [6.09, -10.73, 23.43], [0.03, -3.09, 23.53], [8.17, -8.38, 24.17], [3.93, -8.3, 24.22], [4.02, -13.74, 24.98], [-2.0, -5.8, 24.86], [6.05, -12.46, 26.39], [-0.1, -4.34, 26.12], [-1.89, -2.88, 27.29], [4.15, -10.61, 26.39], [6.21, -8.04, 26.74], [-2.05, -10.57, 6.68], [-0.03, -8.34, 7.72], [-4.02, -8.29, 7.68], [2.01, -7.01, 8.78], [6.08, -6.95, 8.83], [4.03, -5.17, 9.5], [2.04, -12.94, 9.56], [0.05, -10.45, 10.24], [1.97, -2.73, 10.22], [2.04, -7.93, 11.26], [-2.04, -7.93, 11.27], [4.05, -6.21, 12.11], [8.1, -6.24, 12.12], [-0.0, -12.31, 13.04], [2.02, -4.61, 13.04], [2.02, -9.83, 13.85], [-2.02, -9.83, 13.85], [4.05, -7.35, 14.65], [8.1, -7.35, 14.65], [6.07, -5.71, 15.58], [2.02, -5.71, 15.58], [2.02, -11.78, 16.51], [4.05, -4.08, 16.51], [2.02, -1.59, 17.31], [-0.0, -9.3, 17.31], [6.07, -6.82, 18.11], [2.02, -6.82, 18.11], [2.02, -12.89, 19.04], [4.05, -5.18, 19.04], [2.02, -3.55, 19.97], [-0.0, -11.25, 19.97], [-2.02, -8.77, 20.77], [2.02, -8.77, 20.77], [8.1, -6.29, 21.58], [4.05, -6.29, 21.58], [2.03, -4.65, 22.56], [6.07, -4.62, 22.5], [-2.06, -10.66, 23.49], [2.0, -10.77, 23.39], [0.21, -8.27, 24.25], [-4.1, -8.28, 24.16], [2.09, -5.78, 25.31], [5.88, -5.65, 24.96], [4.01, -4.01, 26.12], [2.03, -12.11, 25.97], [0.32, -10.09, 27.16], [1.92, -2.32, 26.96], [-1.88, -7.98, 26.85], [-0.87, -2.92, 50.92], [-3.49, -9.43, 50.88], [6.2, -7.08, 50.32], [0.25, -0.31, 50.07], [-3.87, -7.87, 49.76], [8.76, -9.11, 49.79], [6.92, -10.08, 49.74], [1.1, -3.13, 49.66], [7.87, -7.49, 48.68], [4.87, -8.53, 48.72], [-0.92, -2.09, 47.97], [-3.89, -8.65, 47.95], [6.75, -9.45, 47.34], [3.91, -13.92, 47.24], [5.59, -12.82, 46.94], [7.97, -6.4, 46.94], [-2.83, -3.98, 46.73], [0.35, -0.7, 46.48], [8.01, -8.1, 45.75], [5.0, -9.22, 45.75], [-0.73, -2.8, 45.1], [-3.79, -9.39, 45.09], [6.09, -7.17, 44.39], [-5.91, -7.82, 44.17], [-3.87, -7.67, 43.97], [8.61, -8.96, 43.97], [6.94, -10.1, 43.78], [1.02, -3.05, 43.55], [7.83, -7.42, 42.84], [4.83, -8.53, 42.85], [-0.91, -2.11, 42.19], [-3.97, -8.7, 42.21], [6.75, -9.47, 41.49], [3.91, -13.95, 41.26], [5.58, -12.81, 41.07], [7.94, -6.39, 41.07], [-2.87, -3.97, 40.87], [0.35, -0.75, 40.65], [8.01, -8.1, 39.95], [5.0, -9.22, 39.94], [-0.73, -2.8, 39.3], [-3.79, -9.39, 39.29], [6.09, -7.17, 38.59], [-5.91, -7.82, 38.36], [-3.87, -7.67, 38.17], [8.61, -8.96, 38.17], [6.94, -10.1, 37.97], [1.02, -3.05, 37.75], [7.83, -7.42, 37.03], [4.83, -8.53, 37.04], [-0.91, -2.11, 36.39], [-3.97, -8.7, 36.4], [6.75, -9.47, 35.68], [3.91, -13.95, 35.46], [5.58, -12.81, 35.26], [7.94, -6.39, 35.26], [-2.87, -3.97, 35.07], [0.35, -0.75, 34.84], [8.01, -8.1, 34.14], [5.0, -9.22, 34.14], [-0.71, -2.77, 33.47], [2.26, -1.79, 33.47], [6.09, -7.07, 32.73], [-5.88, -7.83, 32.52], [-3.86, -7.73, 32.35], [8.64, -8.94, 32.33], [6.91, -10.02, 32.18], [1.01, -3.03, 31.77], [7.85, -7.43, 31.21], [4.69, -8.48, 31.37], [-0.84, -2.07, 30.46], [-4.07, -8.76, 30.37], [6.89, -9.46, 29.81], [3.89, -13.79, 29.46], [5.56, -12.66, 29.3], [7.93, -6.27, 29.47], [-2.83, -4.13, 29.76], [0.32, -0.53, 28.73], [8.2, -7.9, 28.43], [4.95, -9.15, 28.66], [0.48, -8.05, 50.92], [3.93, -6.86, 50.88], [-2.57, -4.51, 50.32], [1.6, -5.44, 50.07], [3.55, -5.3, 49.76], [-0.01, -6.54, 49.79], [-1.85, -7.51, 49.74], [2.45, -8.26, 49.66], [-0.9, -4.92, 48.68], [-3.9, -5.96, 48.72], [0.43, -7.23, 47.97], [3.53, -6.08, 47.95], [-2.02, -6.88, 47.34], [1.21, -3.65, 47.24], [2.9, -2.54, 46.94], [-0.8, -3.83, 46.94], [-1.48, -9.12, 46.73], [1.7, -5.84, 46.48], [-0.76, -5.53, 45.75], [-3.77, -6.65, 45.75], [0.62, -7.94, 45.1], [3.63, -6.82, 45.09], [-2.68, -4.6, 44.39], [1.51, -5.25, 44.17], [3.55, -5.11, 43.97], [-0.16, -6.39, 43.97], [-1.83, -7.53, 43.78], [2.37, -8.19, 43.55], [-0.94, -4.85, 42.84], [-3.94, -5.96, 42.85], [0.44, -7.25, 42.19], [3.45, -6.13, 42.21], [-2.02, -6.9, 41.49], [1.21, -3.68, 41.26], [2.88, -2.54, 41.07], [-0.83, -3.82, 41.07], [-1.52, -9.11, 40.87], [1.7, -5.88, 40.65], [-0.76, -5.53, 39.95], [-3.77, -6.65, 39.94], [0.62, -7.94, 39.3], [3.63, -6.82, 39.29], [-2.68, -4.6, 38.59], [1.51, -5.25, 38.36], [3.55, -5.11, 38.17], [-0.16, -6.39, 38.17], [-1.83, -7.53, 37.97], [2.37, -8.19, 37.75], [-0.94, -4.85, 37.03], [-3.94, -5.96, 37.04], [0.44, -7.25, 36.39], [3.45, -6.13, 36.4], [-2.02, -6.9, 35.68], [1.21, -3.68, 35.46], [2.88, -2.54, 35.26], [-0.83, -3.82, 35.26], [-1.52, -9.11, 35.07], [1.7, -5.88, 34.84], [-0.76, -5.53, 34.14], [-3.77, -6.65, 34.14], [0.58, -7.9, 33.5], [3.6, -6.81, 33.46], [-2.69, -4.54, 32.68], [1.53, -5.22, 32.54], [3.54, -5.05, 32.3], [-0.16, -6.35, 32.31], [-1.85, -7.48, 32.09], [2.25, -8.14, 31.87], [-0.83, -4.82, 31.19], [-3.96, -6.06, 31.32], [0.36, -7.17, 30.5], [3.36, -6.08, 30.6], [-2.13, -6.76, 29.82], [1.18, -3.87, 29.46], [2.82, -2.68, 29.21], [-0.9, -3.9, 29.27], [-1.63, -9.07, 29.31], [1.76, -6.05, 28.86], [-0.51, -5.51, 28.03], [-3.87, -6.31, 27.93], [1.82, -13.19, 50.92], [5.28, -11.99, 50.88], [-1.22, -9.65, 50.32], [2.95, -10.58, 50.07], [4.9, -10.44, 49.76], [1.34, -11.67, 49.79], [5.58, -4.95, 49.74], [3.8, -13.4, 49.66], [0.45, -10.06, 48.68], [3.52, -3.39, 48.72], [1.77, -12.37, 47.97], [4.88, -11.22, 47.95], [5.4, -4.32, 47.34], [2.56, -8.79, 47.24], [4.24, -7.68, 46.94], [0.55, -8.96, 46.94], [5.94, -6.55, 46.73], [3.05, -10.97, 46.48], [0.59, -10.67, 45.75], [3.65, -4.09, 45.75], [1.97, -13.07, 45.1], [4.98, -11.96, 45.09], [-1.33, -9.73, 44.39], [2.86, -10.39, 44.17], [4.9, -10.24, 43.97], [1.19, -11.53, 43.97], [5.59, -4.96, 43.78], [3.72, -13.32, 43.55], [0.41, -9.99, 42.84], [3.48, -3.39, 42.85], [1.79, -12.38, 42.19], [4.8, -11.27, 42.21], [5.4, -4.34, 41.49], [2.56, -8.81, 41.26], [4.23, -7.68, 41.07], [0.52, -8.96, 41.07], [5.9, -6.54, 40.87], [3.05, -11.02, 40.65], [0.59, -10.67, 39.95], [3.65, -4.09, 39.94], [1.97, -13.07, 39.3], [4.98, -11.96, 39.29], [-1.33, -9.73, 38.59], [2.86, -10.39, 38.36], [4.9, -10.24, 38.17], [1.19, -11.53, 38.17], [5.59, -4.96, 37.97], [3.72, -13.32, 37.75], [0.41, -9.99, 37.03], [3.48, -3.39, 37.04], [1.79, -12.38, 36.39], [4.8, -11.27, 36.4], [5.4, -4.34, 35.68], [2.56, -8.81, 35.46], [4.23, -7.68, 35.26], [0.52, -8.96, 35.26], [5.9, -6.54, 35.07], [3.05, -11.02, 34.84], [0.59, -10.67, 34.14], [3.65, -4.09, 34.14], [1.95, -13.03, 33.49], [4.97, -11.98, 33.49], [-1.35, -9.7, 32.7], [2.86, -10.33, 32.52], [4.88, -10.23, 32.36], [1.19, -11.46, 32.33], [5.56, -4.87, 32.03], [3.72, -13.32, 31.87], [0.45, -9.95, 31.18], [3.51, -3.34, 31.11], [1.81, -12.2, 30.57], [4.72, -11.35, 30.66], [-0.56, -11.89, 29.69], [2.43, -8.5, 29.4], [4.35, -7.6, 29.61], [0.36, -8.96, 29.24], [5.9, -6.48, 29.31], [3.13, -10.73, 29.05], [1.77, -12.69, 27.96], [3.62, -4.36, 28.2]], "relaxed_positions_A": [[6.05, -10.57, 6.68], [8.06, -8.34, 7.72], [4.08, -8.29, 7.68], [4.03, -14.72, 8.78], [-2.01, -6.95, 8.83], [-4.06, -5.17, 9.5], [0.02, -5.24, 9.56], [-1.97, -2.74, 10.24], [3.99, -10.43, 10.22], [0.01, -0.22, 11.26], [6.06, -7.93, 11.27], [-4.05, -6.21, 12.11], [0.0, -6.24, 12.12], [-2.02, -4.61, 13.04], [4.05, -12.31, 13.04], [0.0, -2.13, 13.85], [6.07, -9.83, 13.85], [-4.05, -7.35, 14.65], [0.0, -7.35, 14.65], [-2.02, -5.71, 15.58], [4.05, -13.42, 15.58], [0.0, -4.08, 16.51], [6.07, -11.78, 16.51], [4.05, -9.3, 17.31], [8.1, -9.3, 17.31], [-2.02, -6.82, 18.11], [4.05, -14.52, 18.11], [0.0, -5.18, 19.04], [-4.05, -5.18, 19.04], [4.05, -11.25, 19.97], [-2.02, -3.55, 19.97], [6.07, -8.77, 20.77], [0.0, -1.06, 20.77], [0.0, -6.29, 21.58], [-4.05, -6.29, 21.58], [4.11, -12.38, 22.56], [-2.05, -4.6, 22.48], [6.1, -10.79, 23.59], [0.05, -3.11, 23.5], [8.24, -8.39, 24.2], [3.94, -8.26, 24.18], [4.12, -13.78, 24.92], [-1.79, -5.94, 24.74], [6.33, -12.73, 26.27], [-0.06, -4.32, 26.1], [-1.89, -2.83, 27.15], [4.51, -11.38, 27.28], [6.07, -8.28, 26.6], [-2.05, -10.57, 6.68], [-0.03, -8.34, 7.72], [-4.02, -8.29, 7.68], [2.01, -7.01, 8.78], [6.08, -6.95, 8.83], [4.03, -5.17, 9.5], [2.04, -12.94, 9.56], [0.05, -10.45, 10.24], [1.97, -2.73, 10.22], [2.04, -7.93, 11.26], [-2.04, -7.93, 11.27], [4.05, -6.21, 12.11], [8.1, -6.24, 12.12], [0.0, -12.31, 13.04], [2.02, -4.61, 13.04], [2.02, -9.83, 13.85], [-2.02, -9.83, 13.85], [4.05, -7.35, 14.65], [8.1, -7.35, 14.65], [6.07, -5.71, 15.58], [2.02, -5.71, 15.58], [2.02, -11.78, 16.51], [4.05, -4.08, 16.51], [2.02, -1.59, 17.31], [0.0, -9.3, 17.31], [6.07, -6.82, 18.11], [2.02, -6.82, 18.11], [2.02, -12.89, 19.04], [4.05, -5.18, 19.04], [2.02, -3.55, 19.97], [0.0, -11.25, 19.97], [-2.02, -8.77, 20.77], [2.02, -8.77, 20.77], [8.1, -6.29, 21.58], [4.05, -6.29, 21.58], [2.03, -4.65, 22.5], [6.11, -4.64, 22.53], [-2.02, -10.71, 23.51], [2.09, -10.8, 23.51], [0.27, -8.32, 24.24], [-4.06, -8.35, 24.07], [2.12, -5.86, 25.47], [5.97, -5.67, 25.01], [4.02, -4.07, 26.12], [2.16, -12.2, 26.03], [0.41, -10.04, 27.2], [1.84, -2.28, 26.91], [-1.91, -8.07, 26.79], [-1.05, -2.78, 50.76], [-3.67, -9.29, 50.72], [6.03, -6.95, 50.16], [0.08, -0.18, 49.91], [-4.04, -7.74, 49.6], [8.59, -8.97, 49.63], [6.75, -9.95, 49.58], [0.92, -2.99, 49.5], [7.7, -7.36, 48.52], [4.7, -8.4, 48.56], [-1.1, -1.96, 47.81], [-4.06, -8.52, 47.79], [6.57, -9.32, 47.18], [3.73, -13.79, 47.08], [5.42, -12.69, 46.78], [7.79, -6.26, 46.78], [-3.0, -3.85, 46.57], [0.18, -0.57, 46.32], [7.84, -7.97, 45.59], [4.82, -9.09, 45.59], [-0.91, -2.67, 44.94], [-3.97, -9.26, 44.93], [5.91, -7.03, 44.23], [-6.08, -7.69, 44.01], [-4.04, -7.54, 43.81], [8.44, -8.83, 43.81], [6.77, -9.97, 43.62], [0.84, -2.92, 43.39], [7.65, -7.29, 42.68], [4.65, -8.4, 42.69], [-1.08, -1.98, 42.04], [-4.15, -8.57, 42.05], [6.58, -9.34, 41.33], [3.73, -13.82, 41.1], [5.4, -12.68, 40.91], [7.76, -6.26, 40.91], [-3.05, -3.84, 40.71], [0.18, -0.61, 40.49], [7.84, -7.97, 39.79], [4.82, -9.09, 39.78], [-0.91, -2.67, 39.14], [-3.97, -9.26, 39.13], [5.91, -7.03, 38.43], [-6.08, -7.69, 38.2], [-4.04, -7.54, 38.01], [8.44, -8.83, 38.01], [6.77, -9.97, 37.81], [0.84, -2.92, 37.59], [7.65, -7.29, 36.87], [4.65, -8.4, 36.88], [-1.08, -1.98, 36.23], [-4.15, -8.57, 36.24], [6.58, -9.34, 35.52], [3.73, -13.82, 35.3], [5.4, -12.68, 35.1], [7.76, -6.26, 35.1], [-3.05, -3.84, 34.91], [0.18, -0.61, 34.68], [7.84, -7.97, 33.98], [4.82, -9.09, 33.98], [-0.82, -2.63, 33.36], [2.08, -1.61, 33.31], [5.89, -7.02, 32.64], [-6.06, -7.72, 32.39], [-4.05, -7.59, 32.15], [8.46, -8.86, 32.2], [6.75, -9.98, 32.03], [0.85, -2.93, 31.69], [7.59, -7.4, 31.08], [4.51, -8.36, 31.29], [-0.98, -2.02, 30.35], [-4.27, -8.69, 30.31], [6.76, -9.44, 29.7], [3.72, -13.9, 29.5], [5.36, -12.68, 29.25], [7.75, -6.24, 29.4], [-2.99, -4.04, 29.58], [0.14, -0.59, 28.69], [8.0, -7.88, 28.34], [4.76, -9.1, 28.61], [0.3, -7.92, 50.76], [3.75, -6.73, 50.72], [-2.74, -4.38, 50.16], [1.43, -5.31, 49.91], [3.38, -5.17, 49.6], [-0.18, -6.41, 49.63], [-2.02, -7.38, 49.58], [2.27, -8.13, 49.5], [-1.07, -4.79, 48.52], [-4.07, -5.83, 48.56], [0.25, -7.1, 47.81], [3.36, -5.95, 47.79], [-2.2, -6.75, 47.18], [1.03, -3.52, 47.08], [2.72, -2.41, 46.78], [-0.98, -3.69, 46.78], [-1.65, -8.99, 46.57], [1.53, -5.7, 46.32], [-0.93, -5.4, 45.59], [-3.94, -6.52, 45.59], [0.44, -7.8, 44.94], [3.45, -6.69, 44.93], [-2.86, -4.47, 44.23], [1.34, -5.12, 44.01], [3.38, -4.97, 43.81], [-0.33, -6.26, 43.81], [-2.0, -7.4, 43.62], [2.19, -8.05, 43.39], [-1.12, -4.72, 42.68], [-4.12, -5.83, 42.69], [0.27, -7.11, 42.04], [3.27, -6.0, 42.05], [-2.19, -6.77, 41.33], [1.03, -3.54, 41.1], [2.7, -2.41, 40.91], [-1.01, -3.69, 40.91], [-1.7, -8.97, 40.71], [1.53, -5.75, 40.49], [-0.93, -5.4, 39.79], [-3.94, -6.52, 39.78], [0.44, -7.8, 39.14], [3.45, -6.69, 39.13], [-2.86, -4.47, 38.43], [1.34, -5.12, 38.2], [3.38, -4.97, 38.01], [-0.33, -6.26, 38.01], [-2.0, -7.4, 37.81], [2.19, -8.05, 37.59], [-1.12, -4.72, 36.87], [-4.12, -5.83, 36.88], [0.27, -7.11, 36.23], [3.27, -6.0, 36.24], [-2.19, -6.77, 35.52], [1.03, -3.54, 35.3], [2.7, -2.41, 35.1], [-1.01, -3.69, 35.1], [-1.7, -8.97, 34.91], [1.53, -5.75, 34.68], [-0.93, -5.4, 33.98], [-3.94, -6.52, 33.98], [0.45, -7.75, 33.38], [3.39, -6.68, 33.35], [-2.86, -4.46, 32.58], [1.35, -5.08, 32.42], [3.37, -4.93, 32.21], [-0.32, -6.23, 32.2], [-2.02, -7.38, 31.98], [2.11, -7.96, 31.78], [-1.03, -4.72, 31.08], [-4.1, -5.87, 31.05], [0.23, -7.05, 30.4], [3.23, -5.97, 30.51], [-2.18, -6.63, 29.73], [1.06, -3.79, 29.42], [2.7, -2.59, 29.17], [-1.01, -3.83, 29.18], [-1.77, -8.98, 29.24], [1.68, -5.94, 28.81], [-0.61, -5.49, 27.97], [-3.89, -6.39, 27.96], [1.65, -13.06, 50.76], [5.1, -11.86, 50.72], [-1.39, -9.52, 50.16], [2.78, -10.45, 49.91], [4.73, -10.31, 49.6], [1.17, -11.54, 49.63], [5.4, -4.81, 49.58], [3.62, -13.27, 49.5], [0.28, -9.92, 48.52], [3.35, -3.26, 48.56], [1.6, -12.24, 47.81], [4.7, -11.09, 47.79], [5.22, -4.18, 47.18], [2.38, -8.65, 47.08], [4.07, -7.55, 46.78], [0.37, -8.83, 46.78], [5.77, -6.42, 46.57], [2.88, -10.84, 46.32], [0.42, -10.54, 45.59], [3.48, -3.95, 45.59], [1.79, -12.94, 44.94], [4.8, -11.82, 44.93], [-1.51, -9.6, 44.23], [2.69, -10.26, 44.01], [4.72, -10.11, 43.81], [1.01, -11.4, 43.81], [5.42, -4.83, 43.62], [3.54, -13.19, 43.39], [0.23, -9.85, 42.68], [3.3, -3.26, 42.69], [1.62, -12.25, 42.04], [4.62, -11.14, 42.05], [5.23, -4.2, 41.33], [2.38, -8.68, 41.1], [4.05, -7.54, 40.91], [0.34, -8.83, 40.91], [5.72, -6.4, 40.71], [2.87, -10.89, 40.49], [0.42, -10.54, 39.79], [3.48, -3.95, 39.78], [1.79, -12.94, 39.14], [4.8, -11.82, 39.13], [-1.51, -9.6, 38.43], [2.69, -10.26, 38.2], [4.72, -10.11, 38.01], [1.01, -11.4, 38.01], [5.42, -4.83, 37.81], [3.54, -13.19, 37.59], [0.23, -9.85, 36.87], [3.3, -3.26, 36.88], [1.62, -12.25, 36.23], [4.62, -11.14, 36.24], [5.23, -4.2, 35.52], [2.38, -8.68, 35.3], [4.05, -7.54, 35.1], [0.34, -8.83, 35.1], [5.72, -6.4, 34.91], [2.87, -10.89, 34.68], [0.42, -10.54, 33.98], [3.48, -3.95, 33.98], [1.83, -12.87, 33.38], [4.76, -11.87, 33.34], [-1.52, -9.55, 32.62], [2.68, -10.18, 32.35], [4.71, -10.14, 32.23], [1.03, -11.36, 32.23], [5.42, -4.82, 32.0], [3.54, -13.26, 31.79], [0.28, -9.81, 31.1], [3.39, -3.22, 31.06], [1.65, -12.18, 30.52], [4.5, -11.35, 30.58], [-0.76, -11.84, 29.75], [2.28, -8.34, 29.39], [4.25, -7.49, 29.52], [0.24, -8.89, 29.21], [5.78, -6.36, 29.2], [2.83, -10.58, 29.22], [1.66, -12.6, 27.97], [3.55, -4.26, 28.19]], "largest_force_eV_per_A": 0.068}, "notes_on_the_results": {"warnings": ["RbYS₂'s bare levels, and so the dipole, are those of its partly filled plane, and may be far from a real surface's. So may the line-up, where the crystals hardly bond.", "Alone, the slab of NdRhO₃ has states deep in its gap, as a face that isn't fully reconstructed does. Its bare levels, the dipole and the work may therefore be far from a real surface's, and so may the line-up where the crystals hardly bond.", "The joined cell has next to no gap in r²SCAN, so the offsets depend on how the states there are filled.", "The joined cell has rearranged, moving an atom of S in RbYS₂ by 1.3 Å and an atom of O in NdRhO₃ by 2.4 Å, and another search could end elsewhere."]}, "run_times": ["structure search with the learned potential PET-MAD and D3 (336 atoms): 1,242 s on 16 vCPUs (AMD EPYC).", "r²SCAN+rVV10 potentials and edges of a bulk crystal in our DFT code, 2 runs (4 to 20 atoms): 6 to 7 s each on 16 vCPUs (AMD EPYC, Intel Xeon).", "HSE06 band edges of a bulk crystal in our DFT code (4 atoms): 7 s on 16 vCPUs (AMD EPYC).", "HSE06 band edges of a bulk crystal in our DFT code (20 atoms): 101 s on 60 vCPUs (Intel Xeon).", "r²SCAN+rVV10 relaxation of a slab in our DFT code, 7 runs (96 to 336 atoms): 137 to 3,995 s each on 16 vCPUs (AMD EPYC, Intel Xeon).", "r²SCAN+rVV10 single point of a slab in our DFT code, 5 runs (96 to 336 atoms): 45 to 589 s each on 16 vCPUs (AMD EPYC, Intel Xeon)."]}